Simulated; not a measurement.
{"reaction": "Al(C2H5)3 + CH3OH → Al(C2H5)2(CH3O) + C2H6", "what": "Protolysis in the gas: the CH3O of CH3OH takes the place of C2H5 on Al, and that leaves with its H.", "about": "One reaction of two uncharged molecules in the gas. The first is a precursor for atomic layer or chemical vapour deposition, a fragment of one or the product of its earlier exchanges, and the other a co-reactant, etchant, by-product or radical that it may meet. Such reactions run where doses overlap, and are only analogues of those on a surface. The reaction was listed by rule, so the same pair may react faster in another way, and its molecules may never have been made. Each is taken as a monomer, though some, such as BH3 and many of Al's, dimerise. Formulas show which atoms are joined, and no multiple bonds.", "method": {"program": "PySCF 2.15.1, in Gaussian basis sets with density fitting. Elements beyond Kr have scalar-relativistic core potentials, and lighter ones no relativity.", "search": "The learned potential OrbMol-v2 searched each molecule's shapes, conformers and spins. It sought the path from random guesses with the bonds half made, and by drawing the free molecules together, and followed each saddle down on both sides. Isomers of one complex are taken to interconvert freely.", "structures": "The lowest few forms of each molecule and the lowest path's saddles were relaxed in ωB97X-D3(BJ), in def2-TZVP with def2-SVP on C and H. So were that path's intermediates, and the reactants' complex and the deepest one where the potential binds them by over 34 kJ/mol, in one whole spin. That functional also gave the harmonic vibrations (by finite differences), the dipoles, the Mayer bond orders and the Hirshfeld charges, whose free atoms are spherical, spin-restricted Hartree–Fock ones.", "energies": "Single points on those structures in def2-TZVPD, with no counterpoise correction. ωB97M-V is the main method, and each molecule has the spin that is lowest in it. Open shells are unrestricted, and so is a singlet saddle, pair's complex or molecule with a partly filled d shell, where ωB97X-D3(BJ) finds that lower. Those states were tested for stability only in that functional, from which the others start. The d⁰ molecules of Cr, Ru and Os were tested too, unless a doubt says otherwise, but are taken as open shells only where all four functionals prefer that by 8 kJ/mol or more, since exact exchange favours it. Other singlet molecules are restricted and untested. r²SCAN has no exact exchange, and usually puts barriers too low. Spin–orbit coupling is left out, but for the levels of free O, OH and halogen atoms, which are from separate first-order PBE0 runs in our DFT code.", "CCSD(T)": "On restricted Hartree–Fock orbitals with a frozen core, in def2-TZVPP, plus MP2's change on going to def2-QZVPP. It isn't extrapolated to a complete basis. Transition metals' outer s and p shells, and the d shells of Ga to Br and In to I, are correlated in these valence bases with no counterpoise correction, which overbinds their saddles and complexes (by up to 26 kJ/mol, or 39%, in a few tests in MP2).", "thermal_terms": "Ideal gases at 1 bar, of rigid rotors with unscaled harmonic vibrations, each in one conformer. The entropy of modes under about 100 cm⁻¹ is damped by Grimme's formula. All the methods share these terms.", "rates": "Transition-state theory from the free reactants over each saddle, with Eckart's tunnelling. That is in series with their meeting, as hard spheres 5 Å across, and with the products' parting, by detailed balance with such a meeting (or for a single product, with its falling apart at kT/h). They're forward rates, in the limit of high pressure, with any complex in a steady state. An error of 10 kJ/mol changes one eightfold at 300 °C. The shared entropies' error can be tenfold too, and isn't in the spread."}, "known_errors": ["Against measurements on small molecules, ωB97M-V missed three of our five marks. Its reaction enthalpies are off by 7 kJ/mol on average (8%) in 27 cases with no transition metal, which passed, and by 20 (24%) in 14 with one, which missed. Its 16 rates of abstraction are off threefold on average, which passed. Its 12 other rates are off twentyfold, and their changes between like cases by 106%, which missed. The worst are its only two of transition metals: Ti(NMe2)4 with NH3 is ten million times too slow, for no known reason, and Fe(CO)4 with H2, which changes spin, 20,000 times too fast. Its 20 activation energies are off by 7 kJ/mol (42%), which missed. In that order CCSD(T), which lacks that Ti case, is off by 6%, 16%, elevenfold, eightfold and 21%. Four more cases have no calculated rate. Nearly all the rates are of silanes and germanes, and none is of Mo, W, Ru, Rh or Ir, nor of an exchange between centres, a silylation, an addition to an oxo or a transfer of O.", "In 47 random cases with a rate, most of them small, a separate search from other random starts gave one over ten times higher in 1 (2%), by 300,000 times, and over ten times lower in 2.", "DFT refines only the potential's lowest saddle for a stage, unless that fails. "], "molecules": {"Al(C2H5)3": {"spin": "singlet", "reacting_bonds": ["Al–C 1.96 Å, order 1.03"], "charges_e": ["Al +0.57"], "dipole_D": 0.0, "symmetry_number": 3}, "CH3OH": {"spin": "singlet", "reacting_bonds": ["H–O 0.96 Å, order 0.98"], "dipole_D": 1.78, "symmetry_number": 1}, "Al(C2H5)2(CH3O)": {"spin": "singlet", "reacting_bonds": ["Al–O 1.70 Å, order 1.13"], "charges_e": ["Al +0.60"], "dipole_D": 1.1, "symmetry_number": 1}, "C2H6": {"spin": "singlet", "reacting_bonds": ["H–C 1.10 Å, order 0.98"], "dipole_D": 0.0, "symmetry_number": 6}}, "reaction_enthalpy_at_298_K_kJ_mol": {"ωB97M-V": -152.7, "PW6B95-D3(BJ)": -155.3, "PBE0-D3(BJ)": -147.0, "r²SCAN-D4": -157.4, "CCSD(T)": -154.5, "range": "10.4 kJ/mol, 7% of their mean size", "signs": "agree"}, "of_which_zero_point_kJ_mol": 4.0, "reaction_entropy_at_298_K_J_mol_K": -6.8, "ωB97M-V_reaction_free_energy_at_1_bar_kJ_mol": {"100 °C": -150.1, "200 °C": -149.3, "300 °C": -148.3, "400 °C": -147.3}, "paths": [{"whole_spin": "singlet", "tries": 208, "path": "The lowest found. A lower one may exist.", "stages": [{"saddle_between": "the reactants' complex and the products' complex, by descents on the potential, whose saddle is like this one", "imaginary_mode_cm-1": "1218i", "enthalpy_over_the_free_reactants_at_298_K_kJ_mol": {"ωB97M-V": -24.0, "PW6B95-D3(BJ)": -23.5, "PBE0-D3(BJ)": -31.4, "r²SCAN-D4": -41.1, "range": "17.6 kJ/mol, 59% of their mean size", "signs": "agree"}, "of_which_zero_point_kJ_mol": -1.4, "entropy_at_298_K_J_mol_K": -169.9, "parting": ["Al–C 2.13 Å, order 0.68", "H–O 1.17 Å, order 0.51"], "forming": ["Al–O 1.89 Å, order 0.58", "H–C 1.51 Å, order 0.32"], "other_bonds_between_the_two": ["Al–H 1.80 Å, order 0.13"], "charge_on_the_first_reactants_atoms_e": -0.03, "structure_Å": "Al 0.00 0.00 0.00; C 0.68 -1.67 -0.77; H 1.46 -1.42 -1.52; H 1.22 -2.23 0.02; C -0.37 -2.59 -1.42; H -0.92 -2.09 -2.23; H -1.12 -2.92 -0.69; H 0.08 -3.51 -1.86; C -2.12 -0.04 0.20; H -1.90 -0.94 0.82; H -2.81 -0.44 -0.55; C -2.80 1.02 1.08; H -3.08 1.91 0.49; H -3.72 0.64 1.56; H -2.13 1.37 1.88; C 0.81 0.81 1.59; H 1.89 0.95 1.41; H 0.40 1.83 1.75; C 0.60 -0.05 2.84; H 1.08 0.37 3.74; H -0.47 -0.18 3.08; H 1.01 -1.07 2.71; C -0.30 1.02 -2.75; H 0.77 0.97 -3.00; H -0.77 0.07 -3.05; H -0.76 1.85 -3.31; O -0.45 1.25 -1.35; H -1.39 0.76 -0.85"}], "lowest_complexes_found": [{"what": "the reactants' complex", "enthalpy_over_the_free_reactants_at_298_K_kJ_mol": {"ωB97M-V": -84.0, "PW6B95-D3(BJ)": -81.6, "PBE0-D3(BJ)": -79.4, "r²SCAN-D4": -84.3, "range": "4.9 kJ/mol, 6% of their mean size", "signs": "agree"}, "entropy_at_298_K_J_mol_K": -165.5, "parting": ["Al–C 1.99 Å, order 0.98", "H–O 0.97 Å, order 0.92"], "forming": ["Al–O 2.01 Å, order 0.44", "H–C 2.92 Å, order 0.00"], "charge_on_the_first_reactants_atoms_e": -0.28}]}], "rates": {"°C": [100, 200, 300, 400], "log10_rate_constant_cm3_per_molecule_and_s": {"ωB97M-V": [-11.9, -12.5, -12.8, -12.9], "PW6B95-D3(BJ)": [-12.0, -12.5, -12.8, -13.0], "PBE0-D3(BJ)": [-10.9, -11.6, -12.1, -12.4], "r²SCAN-D4": [-9.8, -10.6, -11.2, -11.6], "range": [2.2, 1.9, 1.6, 1.4]}, "ωB97M-V_log10_chance_per_collision": [-2.6, -3.2, -3.5, -3.7], "ωB97M-V_limited_at_300_°C_by": "a saddle", "ωB97M-V_tunnelling_factor_at_the_highest_saddle": [1.0, 1.0, 1.0, 1.0]}, "doubts": ["Some of these results are doubtful; see the notes after them."], "notes_on_the_results": {"doubts": ["Its highest saddle lies below the free reactants in electronic energy, where transition-state theory overstates the rate. No barrier was sought on the way into the complex before it."]}, "run_times": ["search over shapes, conformers and spins, with the learned potential OrbMol-v2, 4 runs (6 to 22 atoms): 12 to 98 s each on 4 vCPUs (AMD EPYC).", "ωB97X-D3(BJ) relaxations and vibrations, and single points in four functionals, in PySCF, 2 runs (20 to 22 atoms): 856 to 918 s each on 8 vCPUs (AMD EPYC).", "ωB97X-D3(BJ) relaxations and vibrations, and single points in four functionals, in PySCF, 2 runs (6 to 8 atoms): 31 to 34 s each on 4 vCPUs (AMD EPYC).", "search for a reaction's path, with the learned potential OrbMol-v2, 2 runs (28 atoms): 1,156 to 1,384 s each on 16 vCPUs (AMD EPYC).", "ωB97X-D3(BJ) saddle search and vibrations, and single points in four functionals, in PySCF (28 atoms): 2,112 s on 8 vCPUs (AMD EPYC).", "ωB97X-D3(BJ) relaxation of a complex, its vibrations, and single points in four functionals, in PySCF (28 atoms): 2,114 s on 8 vCPUs (AMD EPYC).", "CCSD(T) in a triple-zeta basis, and MP2 in that and a quadruple-zeta one, in PySCF (22 atoms): 1,993 s on 32 vCPUs (AMD EPYC).", "CCSD(T) in a triple-zeta basis, and MP2 in that and a quadruple-zeta one, in PySCF, 2 runs (6 to 8 atoms): 21 to 32 s each on 4 vCPUs (AMD EPYC, Intel Xeon).", "CCSD(T) in a triple-zeta basis, and MP2 in that and a quadruple-zeta one, in PySCF (20 atoms): 1,994 s on 16 vCPUs (AMD EPYC)."]}